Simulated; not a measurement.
{"formula": "YPd2Au3", "space_group": "Imm2", "property": "orbital make-up of the electronic states", "method": {"name": "r²SCAN, with Löwdin's projections of the states", "program": "our DFT code", "known_error": "In our tests on 61 crystals, our DFT code and VASP agreed within 0.05 eV on a centre and 1 point on a share nine times in ten, but another choice of orbitals often changes a share by 10 to 60% of itself, and typically moves a centre by 0.1 eV, or by 0.3 for an early metal's d and 0.7 for a metal's p."}, "notes": ["Our DFT code projects the states on free atoms' orbitals, made orthogonal by Löwdin's method, and our own script averages over energy, so counts and shares are approximate.", "A shell's centre is the mean energy of the middle 80% of its filled states, over all its element's atoms, and its marks are the means around their 10% and 90% points. Its count includes its share of the bonds, so a formally empty shell has one too.", "Energies are from the Fermi level, and states are counted down to −12 eV, or −17 for Y 4d. A shell may have gaps between its marks, so its centre is a mean and needn't be a level. Weight in a distant band can pull a mark far out, and the centre too.", "Densities of states are of both spins, and are converged to about 5%, except beside narrow peaks and in dips. Those at the Fermi level are averaged over about 0.1 eV, so beside a steep edge they take in its tail.", "The d shell of Y is wide enough to take in part of the neighbours' states, so its weight in the filled states and at the Fermi level can be too high.", "These states are calculated without spin–orbit coupling, which would split Au 5d."], "caution": "Some of these results are doubtful; see the notes after them.", "structure": {"cell": {"a": 5.382, "b": 5.426, "c": 7.566}, "sites": [["Y", "2a", 0, 0, 0], ["Pd", "4d", 0, 0.2493, 0.3713], ["Au", "2b", 0, 0.5, 0.742], ["Au", "4c", 0.2496, 0, 0.6204]], "relaxed_in": "r²SCAN", "starting_structure": "a guess, made by putting other elements into another crystal's structure, and relaxing or resizing it with learned potentials"}, "values": {"filled_shells": {"Y 4d": {"electrons_per_atom": 2.0, "centre_eV": -3.2, "lower_mark_eV": -6.1, "upper_mark_eV": -0.9}, "Pd 4d": {"electrons_per_atom": 9.4, "centre_eV": -2.77, "lower_mark_eV": -5.3, "upper_mark_eV": -1.4}, "Au 5d": {"electrons_per_atom": 9.7, "centre_eV": -4.64, "lower_mark_eV": -6.2, "upper_mark_eV": -2.5}}, "states_at_the_fermi_level_per_eV_per_atom": 0.21, "mean_states_per_eV_per_atom_in_ranges_from_the_fermi_level": {"−1.5 to 0 eV": 0.49, "−0.3 to 0 eV": 0.19, "0 to 0.3 eV": 0.27, "0 to 1.5 eV": 0.43}, "shares_at_the_fermi_level_percent": {"Pd 4d": 21, "Y 4d": 17, "Au 5d": 11, "the rest": 50}, "states_at_the_fermi_level_per_eV_per_atom_of_its_element": {"Y 4d": 0.22, "Pd 4d": 0.13, "Au 5d": 0.048}}, "ground_state": {"method": "r²SCAN", "program": "our DFT code", "energy_above_hull_meV_per_atom": 0, "magnetic_order": "none"}, "notes_on_the_results": {"notes": ["Within 1.5 eV of the Fermi level the density of states, per eV and atom and averaged over about 0.1 eV, is highest (1.10) at the lower end of that range. Within 1.5 eV of the Fermi level it is lowest (0.19) at −0.20 eV.", "The rest of the states lies in shells that aren't named, such as most elements' outer s, or in no orbital, as between the atoms. At the Fermi level it is so large that the named shells are a poor description. Most metals' empty p shells aren't projected on, so their neighbours' counts and shares take in part of that weight."]}, "run_times": {"this_property": ["Our DFT code, r²SCAN single point with density of states (6 atoms, 9×9×9 k-mesh, 17×17×17 k-mesh for the density of states): 47 s on 16 vCPUs (AMD EPYC)."]}}